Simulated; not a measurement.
{"series": "A film of wurtzite Al₀.₆₇Sc₀.₃₃N (0001), 8 cation planes thick, at the polar bulk's lattice, between Ru(0001) electrodes, polarised upwards, with one N moved from the film's outermost layer into the electrode", "what_changes": "the defect's depth, from the bottom", "about": "These values are gathered from the members' own records, and the series may have further members that aren't given here. A pair of members is compared in the methods that have both. The methods disagree on it if two put it in opposite orders, each by more than any stated margin, and it's otherwise too close to tell if one is within that margin. Signs are counted likewise. A percentage is null where the mean size is within the margin. Agreement between methods doesn't show that they're right.", "quantities": [{"quantity": "the energy to make the defect, in eV", "methods_and_checks": ["Each is a shorted, periodic stack at 0 K, relaxed in r²SCAN+rVV10 in VASP from one domain, with interfaces that the learned potential PET-MAD proposed. The other methods are single points on that structure. The electrodes are strained onto the film, by amounts and in cells that can differ between members. An alloy is one ordered arrangement. A stack with an electrode of pure Fe, Co or Ni has collinear spin, and any other has no spin, even if it's magnetic. A defect can trade electrons with the electrodes, and a charged one is then a sheet of charge, which can cost more than a dilute one would. These energies have no measured values to be checked against. Faces of nearly the same energy can have very different barriers, and the search can miss a lower one. Between HfO₂, Hf₀.₅Zr₀.₅O₂ and ZrO₂ on one electrode, beyond the usual shift between those films, 30% of the barriers differed by over 0.25 eV (14% of their mean), and the worst by 2.5 eV, which can reverse the change on switching. So such a difference may come from the face that was found, and not from the film or electrode."], "members": [{"member": "at the bottom face", "note": "There is one in 83 Å², and the emptied site is -0.4 Å above the bottom cation plane and the atom is -3.2 Å above the bottom cation plane.", "r²SCAN+rVV10": 3.24, "PBEsol": 2.77, "LDA": 2.73, "RPBE": 3.12}, {"member": "at the top face", "note": "There is one in 83 Å², and the emptied site is 17.0 Å above the bottom cation plane and the atom is 20.6 Å above the bottom cation plane. It has doubts on a distorted electrode.", "r²SCAN+rVV10": 3.16, "PBEsol": 2.66, "LDA": 2.63, "RPBE": 2.95}], "agreement": {"margin": 0.05, "all methods": {"on_each_member's_sign": {"agree": 2, "disagree": 0}, "on_each_pair's_order": {"agree": 1, "disagree": 0}}, "PBEsol against r²SCAN+rVV10": {"on_each_member's_sign": {"agree": 2, "disagree": 0}, "on_each_pair's_order": {"agree": 1, "disagree": 0}, "mean_difference": -0.485, "mean_absolute_difference_as_percent_of_the_mean_size": 15.2, "mean_absolute_difference_in_changes_between_members_as_percent_of_their_mean_size": 37.5}, "LDA against r²SCAN+rVV10": {"on_each_member's_sign": {"agree": 2, "disagree": 0}, "on_each_pair's_order": {"agree": 1, "disagree": 0}, "mean_difference": -0.52, "mean_absolute_difference_as_percent_of_the_mean_size": 16.3, "mean_absolute_difference_in_changes_between_members_as_percent_of_their_mean_size": 25.0}, "RPBE against r²SCAN+rVV10": {"on_each_member's_sign": {"agree": 2, "disagree": 0}, "on_each_pair's_order": {"agree": 1, "disagree": 0}, "mean_difference": -0.165, "mean_absolute_difference_as_percent_of_the_mean_size": 5.2, "mean_absolute_difference_in_changes_between_members_as_percent_of_their_mean_size": 112.5}}}]}